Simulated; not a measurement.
{"formula": "Cu2CrTe4", "space_group": "I-42m", "property": "plasma frequency and Fermi velocity", "method": {"name": "r²SCAN+rVV10", "program": "The DFT code and BoltzTraP2 26.3.1", "known_error": "In our tests on 28 metals, its plasma frequencies missed the measured ones by 13% in the median and were mostly too high, most of all in the magnets Fe and FeSn, at 1.7 and 2.6 times the measured."}, "notes": ["BoltzTraP2 interpolated the bands from 452 irreducible k-points. The sums over the Fermi surface are at 300 K, without spin–orbit coupling, averaged over magnetic domains. The plasma frequency is Drude's, unscreened. All electrons are taken to have one mean free path λ, which isn't calculated. Correlations that make electrons heavier are left out.", "These are the figures of the magnetic order that is given, and can change much with that order.", "The remaining notes are on the crystal's structure and ground state.", "r²SCAN+rVV10 can give a metal moments that are too large, or that the real one lacks, and can choose the wrong order."], "caution": "The crystal's structure or ground state is in some doubt; see the notes after the results.", "values": {"plasma_frequency_eV": 1.9, "rms_fermi_velocity_1e5_m_per_s": 3.05, "resistivity_times_mean_free_path_1e-16_ohm_m2": 43.4, "lowest_plasma_frequency_eV": 0.99, "highest_plasma_frequency_eV": 2.22, "resistivity_times_mean_free_path_along_best_axis_1e-16_ohm_m2": 32.0, "resistivity_times_mean_free_path_along_worst_axis_1e-16_ohm_m2": 151}, "structure": {"cell": {"a": 5.635, "c": 11.615}, "sites": [["Cu", "4c", 0, 0.5, 0], ["Cr", "2a", 0, 0, 0], ["Te", "8i", 0.2507, 0.2507, 0.1353]], "relaxed_in": "r²SCAN+rVV10", "starting_structure": "a guess, made by putting other elements into a structure that a learned potential had relaxed, and scaling its cell"}, "ground_state": {"method": "r²SCAN+rVV10", "program": "dft", "energy_above_hull_meV_per_atom": 193, "magnetic_order": "antiferromagnetic"}, "notes_on_the_results": {"notes": ["The plasma frequency is 2.22 eV in the ab plane and 0.99 along c, with a root mean square of 1.90. On their own k-mesh, these sums have 0.39 states per eV and atom at the Fermi level.", "The resistivity times λ is 32.0 × 10⁻¹⁶ Ω m² in the ab plane and 151 along c, with a harmonic mean of 43.4.", "The remaining notes are on the crystal's structure and ground state.", "In its magnetic order, a distortion strains the crystal by up to 1.6% and shifts atoms by up to 0.02 Å, which is averaged out in the structure that is given."]}, "run_times": {"this_property": ["r²SCAN+rVV10 single point with band energies, 5 runs (14 atoms, 240 k-points, spin-polarised): from 78 s (bands at 69 k-points) to 5.1 min (bands at 320 k-points) on 16 vCPUs (AMD EPYC), summing to 16 min.", "BoltzTraP2, band interpolation and Boltzmann transport, 3 runs (14 atoms, 14 bands): from 3 s (69 irreducible k-points) to 4 s (452 irreducible k-points) on 4 vCPUs (Intel Xeon), summing to 10 s.", "Together these used 4.3 vCPU-hours."]}}